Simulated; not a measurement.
{"what": "One Ne atom of 50 eV hits bare Si(100), with buckled dimers (p(2×2)), along the normal, as an ion from a plasma would", "aimed_at": "a point 0.1 Å from the highest Si atom", "series": "Other records change one of the energy, the projectile, the angle, the aim and the surface.", "method": "Born–Oppenheimer dynamics on r²SCAN forces from plane-wave PAW DFT in VASP, at a cutoff of 400 eV, with the PAW files Si_GW, H_GW and Ne_GW, the Γ point, Gaussian smearing of 0.08 eV and no dipole correction. Our script moved the atoms by velocity Verlet, with a varying time step. The slab was relaxed in r²SCAN, to forces of 0.04 eV/Å, and starts at rest, with no thermal or zero-point motion. The Ne arrives as a neutral atom with 50 eV far from the surface, and stands for an ion that has been neutralised on its way in. The atoms at the slab's back are on weak springs, with friction and a mass of at least 16 daltons, so that they take up the shock as a deep solid would. Atoms over 6.1 Å to the side of the first contact have a weaker friction, which takes up what would have spread sideways, unless the projectile has touched them or they're off their sites. Spin-polarised states are tried as atoms come loose. They're also tried every 70 steps while a bond is broken. From 120 fs on, up to 32 more trials come every four steps while a recoil of B, C, N, O, S, Se, Mo or W that has been torn from its bonds has no moment, or has come back with a high spin (when a lower one is tried), and up to 20 of them every ten steps while a bond is broken and there's no spin. A torn recoil counts as loose. If a trial's state is lower, and the atom or group that gains the moment is loose, that gets the difference back as motion, having been pulled back by too high a state. Otherwise the difference is lost. Whatever comes clear of the slab is taken out of the cell, and its energy is corrected for the rest of its way by calculating it and the slab apart. The run ends 60 fs after the last atom had 1 eV or was on its way out, or at a limit of time or steps. It goes on for up to 510 fs after the hardest collision while a halogen, or a projectile heavier than He, is driven in and most of the energy is potential, since it may then rebound. This one first stopped at 264 fs, and was continued in case a displaced atom had been slow only at its turning point. If a bond has changed, an atom other than H is over 2 Å from its place, or the slab has gained or lost an atom, it's then relaxed with its back held, which is a sudden quench.", "surface": "The slab was cut from the bulk crystal, with 7 atomic layers and an H-capped back. The lowest 2 layers and their H are held. The p(2×2) buckling stands in for the real face's closely related c(4×2). For this impact it was repeated sideways, to 2 times the area and thickened by 2.7 Å of its crystal. The cell is Si₁₄₄H₃₂, over 236 Å², and 11.9 Å thick. Here only 64 atoms count as its back, and the rest are free.", "known_errors": "This is one trajectory, and no yield or mean. The first collision changes smoothly with the aim and the energy, but what leaves and what damage stays can change wholly with a shift of a few tenths of an Å, as a real surface's vibrations would bring. The surface is undamaged, where one under a plasma is soon disordered. The electrons stay in their ground state, so an ion's neutralisation energy and any heating of the electrons are left out. Along the part of its path that lies no more than 1 Å outside the slab, Lindhard and Scharff's formula puts the projectile's loss to them at 0.1 eV (under 1% of its energy), which is only a rough guide for so slow an atom. The usual cells' sizes and frictions were tested with the learned potential NEP89 and a ZBL repulsion, on 780 impacts of Ar at 25 to 75 eV on 13 surfaces, against cells of about 800 to 1,500 atoms, which for the amorphous ones were wider but no deeper. The projectile's fate was the same in 97%, and the energy that it kept differed by a mean 0.4% of the impact's. Where either cell lost an atom off its top, both lost as many in about 70%. The counts of broken bonds differed by 28% of their mean. This sort of impact hasn't been checked against measurements.", "depths": "Depths count down from the host's top, which is the highest atom of its own elements in the slab at rest, outside any loose molecule, and are negative above that. Bonds are judged by distance.", "first_atoms_near_the_line_of_flight_in_r²SCAN": [{"atom": "Si", "depth_Å": 0.01, "off_the_line_by_Å": 0.1, "bonded_to": "3 Si", "its_shortest_bond_Å": 2.32}, {"atom": "Si", "depth_Å": 1.45, "off_the_line_by_Å": 1.82, "bonded_to": "4 Si", "its_shortest_bond_Å": 2.33}, {"atom": "Si", "depth_Å": 1.45, "off_the_line_by_Å": 1.99, "bonded_to": "4 Si", "its_shortest_bond_Å": 2.33}, {"atom": "Si", "depth_Å": 4.31, "off_the_line_by_Å": 1.22, "bonded_to": "4 Si", "its_shortest_bond_Å": 2.33}], "outcome_in_r²SCAN": "The Ne is reflected, and keeps 2.17 eV (4.3% of its energy). Nothing else leaves within 525 fs. Once relaxed, atoms of the slab that have moved by over 1 Å: 11 Si (the deepest began 6.9 Å beneath the host's top), of which 2 took a like atom's place. The furthest move is 4.57 Å. Bonds between its remaining atoms that are broken: 14 Si–Si. New ones: 21 Si–Si (2.30 to 2.69 Å).", "the_trajectory_in_r²SCAN": {"fs": 525, "steps": 236, "the_projectile's_greatest_depth_Å": -0.7, "its_closest_approaches_Å": {"Si": 0.98}, "falls_to_a_lower_electronic_state": ["0.04 eV at 62 fs", "0.01 eV at 216 fs", "0.01 eV at 312 fs"], "what_came_clear": [{"what": "Ne", "through": "the top", "clear_after_fs": 51, "kinetic_energy_far_away_eV": 2.17, "degrees_from_the_normal": 37, "turned_by_degrees": 143, "cost_of_the_rest_of_its_way_when_taken_out_eV": 0.01}], "greatest_kinetic_energy_of_one_of_the_slab's_atoms_eV": {"Si": {"in_the_trajectory": 43.48, "from_a_head-on_collision_of_two_free_atoms": 48.66}}, "where_the_energy_is_at_the_end_eV": {"the_motion_of_all_that_left": 2.17, "the_motion_of_all_that_stayed": 4.23, "potential_energy": 13.11, "taken_up_by_friction": 30.51, "lost_in_changes_of_electronic_state": 0.05, "lost_by_the_total's_error": -0.08}, "some_steps": {"columns": ["fs", "the projectile's depth, Å", "its kinetic energy, eV", "its nearest atom, Å", "the slab's kinetic energy, eV", "the potential energy, eV"], "rows": [[0.6, -3.27, 49.95, "Si 3.28", 0.0, 0.05], [3.6, -2.62, 49.68, "Si 2.63", 0.0, 0.3], [6.6, -1.97, 48.29, "Si 1.98", 0.01, 1.68], [9.6, -1.32, 42.33, "Si 1.36", 0.28, 7.27], [13.3, -0.76, 6.0, "Si 0.98", 16.54, 27.76], [16.6, -0.71, 1.05, "Si 1.43", 42.07, 6.81], [31.1, -1.16, 2.04, "Si 2.98", 37.63, 10.38], [45.6, -1.67, 2.16, "Si 3.49", 28.7, 19.2], [86.4, null, null, null, 14.89, 25.17], [506.5, null, null, null, 4.59, 13.09]]}}, "afterwards": {"about": "The slab was relaxed in r²SCAN to forces of 0.03 eV/Å, which can leave a few tenths of an eV of strain. The lasting energy is that of this slab, and of each atom or group that was taken out, relaxed and at rest, over the untouched slab's and the free projectile's. The other methods' are single points on r²SCAN's structures. One k-point couples the damage to its periodic images, so each method's value includes +1.31 eV, by which a shifted 2×2 mesh changes r²SCAN's on the same structures.", "lasting_energy_eV (negative is downhill)": {"r²SCAN": 9.6, "r²SCAN+rVV10": 9.46, "PBEsol": 7.59, "RPBE": 8.67}, "methods_on_its_sign": "they agree", "starting_places_with_no_like_atom_within_1_Å": "9 Si", "net_moment_before_and_after_μB": [0.0, 2.0], "the_furthest_moves_of_over_1_Å": ["Si from 2.19 -2.32 -5.55 to 4.69 -5.16 -8.13", "Si from -0.09 -0.03 -0.01 to -0.41 0.05 -3.69", "Si from 0.79 -0.92 -4.31 to 2.25 -2.18 -5.40", "Si from 1.47 -1.60 -0.71 to 0.22 -0.07 -1.32", "Si from -1.93 -0.92 -6.91 to -1.29 -1.50 -5.23", "Si from -0.60 0.47 -5.55 to -1.30 -0.19 -7.11", "Si from 2.18 0.41 -2.98 to 1.90 -0.38 -3.88", "Si from 3.53 -0.79 -1.44 to 2.49 -1.21 -1.71", "Si from -0.54 -2.30 -2.98 to -1.18 -3.02 -2.39", "Si from 0.83 -3.68 -6.90 to 0.24 -3.06 -6.25"]}, "starting_structure": {"about": "36 atoms at and beneath the first contact, relaxed in r²SCAN. All places are in Cartesian Å, with x and y from the aim, and z from the host's top. The line of flight crosses x = y = 0 at z = -0.01.", "cell": [[10.872, 10.872, 0.0], [-10.872, 10.872, 0.0], [0.0, 0.0, 25.9]], "r²SCAN_gap_on_these_k-points_eV": 0.43, "atoms": ["Si 4.44 0.87 0.00", "Si -1.00 -4.56 0.00", "Si -1.00 6.31 0.00", "Si -6.43 0.87 0.00", "Si -0.09 -0.03 -0.01", "Si -3.97 3.84 -0.70", "Si 1.47 -1.60 -0.71", "Si 2.88 2.43 -0.71", "Si -2.56 -3.00 -0.71", "Si 0.66 -3.66 -1.43", "Si -4.78 1.78 -1.43", "Si 6.10 1.78 -1.43", "Si 3.53 -0.79 -1.44", "Si -1.91 4.65 -1.43", "Si 0.82 1.62 -1.45", "Si -1.75 -0.95 -1.45", "Si 3.69 4.49 -1.45", "Si -4.62 -3.81 -1.45", "Si -0.55 3.14 -2.67", "Si -3.26 0.42 -2.67", "Si 4.89 -2.30 -2.68", "Si 2.17 -5.02 -2.67", "Si 2.18 0.41 -2.98", "Si -0.54 -2.30 -2.98", "Si 4.90 3.13 -2.98", "Si -1.93 1.80 -4.08", "Si 0.84 4.47 -4.08", "Si -4.60 -0.96 -4.08", "Si 3.51 -3.64 -4.08", "Si 0.79 -0.92 -4.31", "Si 3.55 1.75 -4.31", "Si -1.88 -3.68 -4.31", "Si -0.60 0.47 -5.55", "Si 2.19 -2.32 -5.55", "Si 2.16 3.15 -5.55", "Si -3.28 -2.28 -5.55"]}, "run_times": ["r²SCAN relaxation in VASP (176 atoms): 1,310 s on 32 vCPUs (Intel Xeon).", "single points of a free atom or molecule in VASP, in several spin states (r²SCAN) (1 atoms): 35 s on 16 vCPUs (AMD EPYC).", "a leg of a r²SCAN trajectory in VASP, 7 runs (177 atoms): 4,908 to 7,849 s each on 32 vCPUs (AMD EPYC, Intel Xeon).", "r²SCAN relaxation in VASP, after an impact, 2 runs (176 atoms): 5,950 to 12,388 s each on 32 vCPUs (AMD EPYC).", "single points in VASP (r²SCAN, r²SCAN+rVV10, PBEsol, RPBE), 3 runs (176 to 177 atoms): 286 to 1,086 s each on 32 vCPUs (AMD EPYC).", "single points of a free atom or molecule in VASP, in several spin states (r²SCAN, r²SCAN+rVV10, PBEsol, RPBE) (1 atoms): 72 s on 16 vCPUs (AMD EPYC).", "single point in VASP (r²SCAN), 2 runs (176 atoms): 540 to 1,758 s each on 32 vCPUs (AMD EPYC, Intel Xeon).", "r²SCAN single point in VASP, with Bader's charges by critic2 (176 atoms): 283 s on 32 vCPUs (AMD EPYC)."]}